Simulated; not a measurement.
{"material": "R-3m As(0001) on Cmc2₁ Si₂N₂O(010)", "family": "metals on semiconductors and insulators", "design": {"substrate": "Si2N2O", "film": "As", "fit": 1}, "method": "One abrupt interface between two stoichiometric slabs in vacuum, at 0 K, with the film strained to the substrate. Indices are on the axes of each space group's standard setting. Each crystal was relaxed beforehand in r²SCAN+rVV10 in VASP. The learned potential PET-MAD ranked its faces and endings, and with D3 chose the arrangement, and but for magnetic metals and some other magnets set the film's thinning and inner displacements and each slab's far face, which DFT holds as they are. r²SCAN+rVV10 in our DFT code (PAW, 480 eV, dipole correction) relaxed up to 6 Å on each side of the interface, and the same atoms of each slab alone, for up to three pairs of endings. The values are those of the pair with the highest work of separation less the cost of its two cuts, which is the potential's less what the bare slabs gain in DFT. Band edges are those of the unstrained bulk crystals in HSE06, plus any spin–orbit shift from r²SCAN in VASP, lined up by the atoms' potentials in each slab's middle, and followed to the interface along any field there.", "check_against_measurements": {"summary": "The barriers were compared with published measurements on 249 pairs, whatever face was measured and with a pair's two barriers related by its measured gap, and were 0.45 eV off for electrons and 0.53 for holes (root mean square), with the largest misses on wide gaps. Their differences between two substrates under one metal beat predicting none, though for electrons only narrowly without the gaps of over 5 eV, but those between two metals on one substrate didn't: they were 0.44 eV off against 0.38, though 70% of those measured at 0.2 eV or more had the right sign. The works were compared with those of 62 pairs, mostly from liquid drops on ceramics or glass and then raised by 28% (the median by which the solid metals' calculated surface energies exceed their liquids' measured surface tensions), and were 0.76 J/m² too high on average, most of all on nitrides, SiC and diamond, and their differences were worse than predicting none (1.04 against 0.54 J/m²). The dipole is unchecked. Where two metals' barriers were calculated to differ by 0.65 eV or more, the measured difference was typically a third of that, so a ranking of metals is the calculation's, and may not hold in real contacts. The 25 electron barriers that were calculated at 0.6 eV or less, with 1.5 eV or more for holes, were 0.5 eV too low on average. About a fifth of the library was added after this comparison: most of its magnets, ordered alloys and semimetals, every crystal of over 24 atoms, and those with Pr, Nd or a noble gas. Eleven electron barriers with those metals, seven of them Cr's, were then 0.77 eV off, or 0.43 without Cr on BN, which was 2.2 eV too low. Three more were stopped unfinished.", "properties": {"electron barrier": {"bar": "missed, with an error in a change of substrate of 0.63 eV, against a bar of 0.40 and 1.31 for predicting no change", "least_change_taken_as_resolved": "0.65 eV"}, "hole barrier": {"bar": "missed, with an error in a change of substrate of 0.80 eV, against a bar of 0.40 and 1.71 for predicting no change", "least_change_taken_as_resolved": "0.8 eV"}}, "failed": {"a barrier's change between two metals on one substrate": "an error of 0.44 eV, against a bar of 0.40 and 0.38 for predicting no change", "work of separation": "an error in a change of 1.04 J/m², against a bar of 0.45 and 0.54 for predicting no change"}}, "known_limit": "Against measurements of liquid metals on crystals with a gap, this method's works of separation did worse than predicting no change. They are those of ideal, clean faces, and can be many times the measured ones, above all on diamond, SiC and nitrides.", "warnings": ["Nothing tests how far the two crystals would react in time, or whether this interface could be grown. Other faces, endings or oxygen contents can give very different values."], "caution": "Some of these results are doubtful; see the notes after them.", "substrate": {"formula": "Si2N2O", "space_group": "Cmc2_1", "lattice_lengths_A": [8.874, 5.489, 4.849], "face": "(010)", "cells_in_the_ending": 1, "outer_planes_before_relaxing": "Si₂N₂, O at 0.5 Å, O at 0.9 Å, Si₂N₂ at 1.3 Å", "on_the_relaxed_bare_face": "each element's outermost atom lies at a depth of 0.0 Å for N, 0.0 Å for O and 0.4 Å for Si", "hse06_gap_eV": 6.65, "r2scan_rvv10_gap_without_spin_orbit_coupling_eV": 5.54, "spin_orbit_coupling_included": false, "bare_ionisation_energy_eV": 7.91, "bare_electron_affinity_eV": 1.26}, "film": {"formula": "As", "space_group": "R-3m", "lattice_lengths_A": [3.765, 3.765, 10.711], "face": "(0001)", "cells_in_the_ending": 1, "outer_planes_before_relaxing": "As, As at 1.3 Å", "note": "The lattice lengths are the unstrained crystal's, and the bare levels the strained film's.", "bare_work_function_eV": 4.54}, "fit": "7 cells of As(0001) on 2 of Si₂N₂O(010), with [5-4-10] along [001], in 86.1 Å² and 196 atoms; the film is strained by +2.9% and −2.6% in the plane and +0.2% along its normal", "values": {"electron_barrier_eV": 4.39, "hole_barrier_eV": 2.27, "work_of_separation_J_per_m2": 0.6, "shortest_distance_across_A": 1.91, "interface_dipole_eV": -1.11}, "standard_errors": {}, "definitions": {"electron_barrier_eV": "The substrate's conduction edge less the Fermi level.", "hole_barrier_eV": "The Fermi level less the substrate's valence edge.", "work_of_separation_J_per_m2": "The energy to part the interface into two relaxed slabs, with the film still strained.", "shortest_distance_across_A": "The shortest distance between an atom of the substrate and one of the film.", "interface_dipole_eV": "How far joining raises the film's levels against the substrate's, from where a common vacuum level puts them."}, "search": ["the learned potential PET-MAD, with D3's dispersion, relaxed 32 placings of 2 pairs of endings, and has a work of separation of 0.60 J/m² for this one", "Si₂N₂O ends, before relaxing and in one cell of its face, in Si₂N₂, O at 0.5 Å, O at 0.9 Å, Si₂N₂ at 1.3 Å", "As ends, before relaxing and in one cell of its face, in As, As at 1.3 Å"], "other_endings": ["in the same DFT with Si₂N₂O ending in O, Si₂N₂ at 0.4 Å, Si₂N₂ at 1.9 Å, O at 2.3 Å, which ranks 0.19 J/m² behind: electron barrier 4.62 eV, hole barrier 2.03 eV, dipole −0.84 eV and work of separation 0.62 J/m², with a bare ionisation energy of 7.41 eV for Si₂N₂O and As–N nearest across (its joined cell's furthest atom, of As, moved 0.96 Å)"], "bonding": "shortest distance across 1.91 Å (As–N, the film's atom first); contacts within 1.17 times their covalent radii and 0.7 Å of both atoms' shortest: As–N 1.2 per nm² at 1.91 Å, As–Si 3.5 per nm² at 2.47–2.51 Å", "structure": {"cell_A": [[-9.698, 0.0, 0.0], [-4.849, -8.874, 0.0], [0.0, 0.0, 46.08]], "symbols": "N N Si Si O O Si Si N N N N Si Si O O Si Si N N N N Si Si O O Si Si N N N N Si Si O O Si Si N N N N Si Si O O Si Si N N N N Si Si O O Si Si N N N N Si Si O O Si Si N N N N Si Si O O Si Si N N N N Si Si O O Si Si N N N N Si Si O O Si Si N N N N Si Si O O Si Si N N N N Si Si O O Si Si N N N N Si Si O O Si Si N N N N Si Si O O Si Si N N As As As As As As As As As As As As As As As As As As As As As As As As As As As As As As As As As As As As As As As As As As As As As As As As As As As As As As As As", "substrate_atoms": 140, "positions_from_the_learned_potential_A": [[-6.55, -2.57, 6.98], [-6.55, -6.3, 6.99], [-5.05, -2.98, 7.34], [-5.05, -5.89, 7.35], [-9.28, -4.44, 6.97], [-7.17, -8.87, 7.88], [-7.26, -1.6, 8.15], [-7.26, -7.27, 8.15], [-8.93, -2.06, 8.37], [-8.93, -6.82, 8.37], [-6.53, -6.98, 9.74], [-6.53, -1.9, 9.74], [-4.85, -7.3, 9.87], [-4.85, -1.57, 9.86], [-4.54, -0.0, 10.11], [-7.03, -4.44, 10.61], [-7.27, -6.02, 10.95], [-7.27, -2.86, 10.95], [-8.95, -6.38, 11.11], [-8.95, -2.49, 11.11], [-6.52, -2.51, 12.47], [-6.52, -6.37, 12.47], [-4.85, -2.87, 12.62], [-4.85, -6.0, 12.62], [-9.44, -4.44, 12.96], [-2.17, 0.0, 13.36], [-7.27, -1.57, 13.7], [-7.27, -7.31, 13.7], [-8.95, -1.93, 13.85], [-8.95, -6.94, 13.85], [-6.52, -6.94, 15.21], [-6.52, -1.93, 15.21], [-4.85, -7.31, 15.36], [-4.85, -1.57, 15.36], [-4.59, 0.0, 15.7], [-7.02, -4.44, 16.1], [-7.27, -6.0, 16.44], [-7.27, -2.87, 16.44], [-8.95, -6.37, 16.59], [-8.95, -2.51, 16.59], [-6.52, -2.51, 17.96], [-6.52, -6.37, 17.96], [-4.85, -2.87, 18.1], [-4.85, -6.0, 18.1], [-9.44, -4.44, 18.45], [-2.17, 0.0, 18.85], [-7.27, -1.57, 19.19], [-7.27, -7.31, 19.19], [-8.95, -1.93, 19.34], [-8.95, -6.94, 19.34], [-6.52, -6.92, 20.69], [-6.53, -1.92, 20.71], [-4.85, -7.31, 20.84], [-4.85, -1.57, 20.85], [-9.47, -0.01, 21.18], [-6.97, -4.42, 21.68], [-7.29, -5.99, 21.92], [-7.27, -2.85, 21.97], [-8.96, -6.33, 22.06], [-8.95, -2.55, 22.04], [-6.53, -2.4, 23.5], [-6.51, -6.44, 23.41], [-4.84, -2.8, 23.64], [-4.86, -5.99, 23.54], [-9.45, -4.43, 23.93], [-11.79, -8.79, 24.58], [-7.44, -1.48, 24.64], [-7.36, -7.39, 24.55], [-9.04, -1.84, 24.74], [-8.92, -6.97, 24.82], [-1.7, -2.57, 6.98], [-11.4, -6.3, 6.99], [-9.9, -2.98, 7.34], [-9.9, -5.89, 7.35], [-4.43, -4.44, 6.97], [-12.02, -8.87, 7.88], [-2.41, -1.6, 8.15], [-12.11, -7.27, 8.15], [-4.08, -2.06, 8.37], [-4.08, -6.82, 8.37], [-11.38, -6.98, 9.74], [-1.68, -1.9, 9.74], [-9.7, -7.3, 9.87], [-9.7, -1.57, 9.86], [-9.39, -0.0, 10.11], [-11.88, -4.44, 10.61], [-12.12, -6.02, 10.95], [-2.42, -2.86, 10.95], [-4.1, -6.38, 11.11], [-4.1, -2.49, 11.11], [-1.68, -2.51, 12.47], [-11.37, -6.37, 12.47], [-9.7, -2.87, 12.62], [-9.7, -6.0, 12.62], [-4.59, -4.44, 12.96], [-7.02, 0.0, 13.36], [-2.43, -1.57, 13.7], [-12.12, -7.31, 13.7], [-4.1, -1.93, 13.85], [-4.1, -6.94, 13.85], [-11.37, -6.94, 15.21], [-1.68, -1.93, 15.21], [-9.7, -7.31, 15.36], [-9.7, -1.57, 15.36], [-9.44, 0.0, 15.7], [-11.87, -4.44, 16.1], [-12.12, -6.0, 16.44], [-2.43, -2.87, 16.44], [-4.1, -6.37, 16.59], [-4.1, -2.51, 16.59], [-1.68, -2.51, 17.96], [-11.37, -6.37, 17.96], [-9.7, -2.87, 18.1], [-9.7, -6.0, 18.1], [-4.59, -4.44, 18.45], [-7.02, 0.0, 18.85], [-2.43, -1.57, 19.19], [-12.12, -7.31, 19.19], [-4.1, -1.93, 19.34], [-4.1, -6.94, 19.34], [-11.37, -6.96, 20.71], [-1.68, -1.94, 20.7], [-9.69, -7.31, 20.85], [-9.7, -1.58, 20.85], [-9.44, -8.87, 21.19], [-11.87, -4.45, 21.56], [-12.11, -6.0, 21.94], [-2.45, -2.89, 21.92], [-4.08, -6.37, 22.06], [-4.12, -2.53, 22.06], [-1.68, -2.55, 23.42], [-11.36, -6.34, 23.48], [-9.68, -2.85, 23.59], [-9.64, -6.02, 23.64], [-4.69, -4.42, 23.88], [-2.05, -0.06, 24.47], [-2.5, -1.64, 24.61], [-12.15, -7.23, 24.69], [-4.09, -1.92, 24.83], [-4.13, -6.94, 24.77], [-10.52, -4.47, 39.11], [-1.49, -2.37, 37.81], [-2.12, -0.31, 35.5], [-10.41, -4.54, 34.23], [-1.42, -2.43, 31.92], [-2.08, -0.32, 30.64], [-10.24, -4.55, 27.86], [-1.36, -2.28, 26.75], [-9.83, -0.67, 39.11], [-5.65, -7.44, 37.81], [-6.28, -5.38, 35.5], [-9.72, -0.74, 34.23], [-5.58, -7.5, 31.92], [-6.25, -5.39, 30.64], [-9.63, -0.51, 27.74], [-5.27, -7.3, 26.27], [-7.06, -3.2, 39.11], [-7.73, -1.1, 37.81], [-13.21, -7.92, 35.5], [-6.95, -3.28, 34.23], [-7.65, -1.16, 31.92], [-13.17, -7.93, 30.65], [-6.79, -3.49, 28.43], [-7.35, -1.43, 27.1], [-11.21, -8.27, 39.11], [-11.89, -6.17, 37.81], [-2.82, -4.11, 35.5], [-11.1, -8.35, 34.23], [-11.81, -6.23, 31.92], [-2.78, -4.15, 30.65], [-10.92, -8.51, 28.29], [-11.62, -6.46, 26.96], [-3.59, -1.93, 39.11], [-9.11, -8.7, 37.81], [-9.74, -6.65, 35.5], [-3.48, -2.01, 34.23], [-9.04, -8.77, 31.92], [-9.67, -6.65, 30.6], [-3.29, -2.07, 28.33], [-8.77, -8.83, 27.13], [-7.75, -7.01, 39.11], [-8.42, -4.9, 37.81], [-9.05, -2.85, 35.5], [-7.64, -7.08, 34.23], [-8.35, -4.97, 31.92], [-9.04, -2.85, 30.63], [-7.51, -7.14, 28.44], [-8.02, -5.14, 26.95], [-4.29, -5.74, 39.11], [-4.96, -3.63, 37.81], [-5.59, -1.58, 35.5], [-4.18, -5.81, 34.23], [-4.88, -3.7, 31.92], [-5.54, -1.59, 30.65], [-4.13, -5.9, 28.01], [-4.72, -3.66, 26.97]], "relaxed_positions_A": [[-6.55, -2.57, 6.98], [-6.55, -6.3, 6.99], [-5.05, -2.98, 7.34], [-5.05, -5.89, 7.35], [-9.28, -4.44, 6.97], [-7.17, -8.87, 7.88], [-7.26, -1.6, 8.15], [-7.26, -7.27, 8.15], [-8.93, -2.06, 8.37], [-8.93, -6.82, 8.37], [-6.53, -6.98, 9.74], [-6.53, -1.9, 9.74], [-4.85, -7.3, 9.87], [-4.85, -1.57, 9.86], [-4.54, -0.0, 10.11], [-7.03, -4.44, 10.61], [-7.27, -6.02, 10.95], [-7.27, -2.86, 10.95], [-8.95, -6.38, 11.11], [-8.95, -2.49, 11.11], [-6.52, -2.51, 12.47], [-6.52, -6.37, 12.47], [-4.85, -2.87, 12.62], [-4.85, -6.0, 12.62], [-9.44, -4.44, 12.96], [-2.17, 0.0, 13.36], [-7.27, -1.57, 13.7], [-7.27, -7.31, 13.7], [-8.95, -1.93, 13.85], [-8.95, -6.94, 13.85], [-6.52, -6.94, 15.21], [-6.52, -1.93, 15.21], [-4.85, -7.31, 15.36], [-4.85, -1.57, 15.36], [-4.59, 0.0, 15.7], [-7.02, -4.44, 16.1], [-7.27, -6.0, 16.44], [-7.27, -2.87, 16.44], [-8.95, -6.37, 16.59], [-8.95, -2.51, 16.59], [-6.52, -2.51, 17.96], [-6.52, -6.37, 17.96], [-4.85, -2.87, 18.1], [-4.85, -6.0, 18.1], [-9.44, -4.44, 18.45], [-2.17, 0.0, 18.85], [-7.27, -1.57, 19.19], [-7.27, -7.31, 19.19], [-8.95, -1.93, 19.34], [-8.95, -6.94, 19.34], [-6.52, -6.93, 20.69], [-6.53, -1.92, 20.71], [-4.85, -7.32, 20.85], [-4.85, -1.57, 20.85], [-9.45, -0.01, 21.2], [-6.96, -4.42, 21.68], [-7.28, -5.99, 21.92], [-7.27, -2.85, 21.97], [-8.96, -6.33, 22.07], [-8.95, -2.55, 22.04], [-6.53, -2.41, 23.5], [-6.51, -6.46, 23.41], [-4.84, -2.81, 23.65], [-4.86, -6.0, 23.55], [-9.44, -4.43, 23.96], [-11.78, -8.79, 24.6], [-7.45, -1.47, 24.63], [-7.36, -7.39, 24.55], [-9.04, -1.84, 24.75], [-8.91, -6.96, 24.84], [-1.7, -2.57, 6.98], [-11.4, -6.3, 6.99], [-9.9, -2.98, 7.34], [-9.9, -5.89, 7.35], [-4.43, -4.44, 6.97], [-12.02, -8.87, 7.88], [-2.41, -1.6, 8.15], [-12.11, -7.27, 8.15], [-4.08, -2.06, 8.37], [-4.08, -6.82, 8.37], [-11.38, -6.98, 9.74], [-1.68, -1.9, 9.74], [-9.7, -7.3, 9.87], [-9.7, -1.57, 9.86], [-9.39, -0.0, 10.11], [-11.88, -4.44, 10.61], [-12.12, -6.02, 10.95], [-2.42, -2.86, 10.95], [-4.1, -6.38, 11.11], [-4.1, -2.49, 11.11], [-1.68, -2.51, 12.47], [-11.37, -6.37, 12.47], [-9.7, -2.87, 12.62], [-9.7, -6.0, 12.62], [-4.59, -4.44, 12.96], [-7.02, 0.0, 13.36], [-2.43, -1.57, 13.7], [-12.12, -7.31, 13.7], [-4.1, -1.93, 13.85], [-4.1, -6.94, 13.85], [-11.37, -6.94, 15.21], [-1.68, -1.93, 15.21], [-9.7, -7.31, 15.36], [-9.7, -1.57, 15.36], [-9.44, 0.0, 15.7], [-11.87, -4.44, 16.1], [-12.12, -6.0, 16.44], [-2.43, -2.87, 16.44], [-4.1, -6.37, 16.59], [-4.1, -2.51, 16.59], [-1.68, -2.51, 17.96], [-11.37, -6.37, 17.96], [-9.7, -2.87, 18.1], [-9.7, -6.0, 18.1], [-4.59, -4.44, 18.45], [-7.02, 0.0, 18.85], [-2.43, -1.57, 19.19], [-12.12, -7.31, 19.19], [-4.1, -1.93, 19.34], [-4.1, -6.94, 19.34], [-11.37, -6.96, 20.71], [-1.68, -1.93, 20.7], [-9.69, -7.3, 20.85], [-9.7, -1.58, 20.85], [-9.42, -8.87, 21.2], [-11.87, -4.45, 21.56], [-12.1, -6.0, 21.94], [-2.45, -2.89, 21.92], [-4.08, -6.38, 22.07], [-4.12, -2.53, 22.07], [-1.68, -2.54, 23.43], [-11.36, -6.33, 23.49], [-9.69, -2.85, 23.6], [-9.64, -6.01, 23.65], [-4.7, -4.44, 23.9], [-2.06, -0.07, 24.54], [-2.49, -1.65, 24.64], [-12.15, -7.23, 24.7], [-4.08, -1.96, 24.86], [-4.13, -6.95, 24.8], [-10.53, -4.44, 39.06], [-1.5, -2.34, 37.77], [-2.13, -0.28, 35.46], [-10.42, -4.51, 34.18], [-1.43, -2.4, 31.88], [-2.1, -0.27, 30.61], [-10.25, -4.59, 27.9], [-1.32, -2.27, 26.76], [-9.84, -0.64, 39.06], [-5.66, -7.41, 37.77], [-6.29, -5.35, 35.46], [-9.73, -0.71, 34.18], [-5.59, -7.47, 31.88], [-6.26, -5.37, 30.62], [-9.65, -0.48, 27.76], [-5.28, -7.27, 26.29], [-7.07, -3.17, 39.06], [-7.74, -1.07, 37.77], [-13.22, -7.89, 35.46], [-6.96, -3.25, 34.18], [-7.66, -1.13, 31.88], [-13.18, -7.89, 30.61], [-6.79, -3.5, 28.45], [-7.37, -1.43, 27.13], [-11.22, -8.24, 39.06], [-11.89, -6.14, 37.77], [-2.83, -4.08, 35.46], [-11.11, -8.32, 34.18], [-11.82, -6.2, 31.88], [-2.79, -4.1, 30.61], [-10.97, -8.55, 28.36], [-11.58, -6.48, 26.99], [-3.6, -1.9, 39.06], [-9.12, -8.67, 37.77], [-9.75, -6.62, 35.46], [-3.49, -1.98, 34.18], [-9.05, -8.74, 31.88], [-9.69, -6.61, 30.55], [-3.28, -2.07, 28.33], [-8.85, -8.83, 27.17], [-7.76, -6.98, 39.06], [-8.43, -4.87, 37.77], [-9.06, -2.82, 35.46], [-7.65, -7.05, 34.18], [-8.36, -4.94, 31.88], [-9.03, -2.83, 30.6], [-7.46, -7.19, 28.44], [-8.02, -5.16, 27.0], [-4.29, -5.71, 39.06], [-4.97, -3.6, 37.77], [-5.6, -1.55, 35.46], [-4.19, -5.78, 34.18], [-4.89, -3.67, 31.88], [-5.56, -1.56, 30.62], [-4.09, -5.91, 28.03], [-4.72, -3.66, 27.0]], "largest_force_eV_per_A": 0.055}, "notes_on_the_results": {"warnings": ["As has few states at its Fermi level, which its faces, strain or doping can therefore move, and it's calculated without spin–orbit coupling."]}, "run_times": ["structure search with the learned potential PET-MAD and D3 (196 atoms): 572 s on 16 vCPUs (AMD EPYC).", "r²SCAN+rVV10 potentials and edges of a bulk crystal in our DFT code (10 atoms): 12 s on 16 vCPUs (AMD EPYC).", "HSE06 band edges of a bulk crystal in our DFT code (10 atoms): 7 s on 16 vCPUs (AMD EPYC).", "r²SCAN+rVV10 relaxation of a slab in our DFT code, 5 runs (56 to 196 atoms): 32 to 536 s each on 16 vCPUs (AMD EPYC, Intel Xeon).", "r²SCAN+rVV10 single point of a slab in our DFT code, 4 runs (140 to 196 atoms): 138 to 620 s each on 60 vCPUs (AMD EPYC, Intel Xeon).", "r²SCAN+rVV10 single point of a slab in our DFT code (56 atoms): 112 s on 16 vCPUs (AMD EPYC)."]}